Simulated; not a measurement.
{"property": "how strain changes a point defect's energies", "host": "monoclinic HfO2", "formula": "HfO2", "defect": "Al on a site of Hf", "symbol": "Al_Hf", "method": "Plane-wave PAW DFT, in a supercell of 144 sites with one k-point away from Γ, Gaussian smearing of 0.01 eV and no symmetry, at 0 K and without vibrations, dispersion or spin–orbit coupling. Each charge starts from its own lowest site, structure and spin, which a search of many sites, rebonded shapes and random moves had found in r²SCAN and HSE06, without strain and with an older build. HSE06 relaxed the atoms to 0.005 eV/Å without strain, and to 0.01 at each strain of the series. DD-r²SCAN and r²SCAN each moved the atoms again, without strain. Each method has its own lattice and elastic constants, and its cutoff's middle is 510 eV in HSE06, 570 eV in DD-r²SCAN and 570 eV in r²SCAN. DD-r²SCAN is a dielectric-dependent global hybrid on r²SCAN, whose 22.0% of exact exchange is the inverse of r²SCAN's optical permittivity. Each relaxed cell was searched for lower electronic states. A strained one starts from the unstrained structure and magnetic order, so another form may come lower under strain. Dipoles come from the stress less the perfect supercell's, averaged over the defect's own symmetry. Charged formation energies have Kumagai and Oba's correction, with r²SCAN's static permittivity and its slope in the strain. Their dipoles take the band edge's own slope, in place of the program's estimated offset.", "known_error": "Against measurements, and as a share of their mean size, HSE06 missed the volumes of 12 dopants in Si, Ge, GaAs and diamond by 20% on average, the pressure shifts of 16 levels in Si, Ge, GaAs and InP by 19%, and the traceless dipoles of 6 defects in Si and diamond by 26%, with every clear sign right. Most of those levels' shifts are largely the band's own. No other host was checked, and so no oxide or nitride.", "definitions": "Strain and stress are positive in tension. The conventional cell's a lies along x and its b in the plane of x and y, and tensors are listed as xx, yy, zz, yz, xz and xy. The elastic dipole is minus the formation energy's slope in the strain, with the atoms' chemical potentials fixed. The relaxation volume is that energy's slope in the pressure, where 1 Å³ is 6.24 meV/GPa. It's the crystal's change of volume at a fixed number of sites. An atom's listed neighbours are only its nearest, and may leave out bonds that are over about a tenth longer. A charged defect's values depend on where its electrons go, and have the Fermi level tied to the valence band's top unless they name the conduction band. Where a strain splits either edge, dipoles and slopes take its mean, while the series takes the highest valence state and the lowest conduction one. Under biaxial strain the crystal is a film on the named plane with a free face, and under uniaxial stress a bar along the named direction with free sides, both by linear elasticity. The values hold only for the printed form and its copies under the host's symmetry. Any form on an unlike site or along an unlike bond wasn't strained, though it can lie close in energy and have slopes of the other sign.", "notes": ["By the search it can also take the charge 0 and +1, at which it wasn't strained."], "host_crystal": {"space_group": "P2_1/c", "a_b_c_Å": {"HSE06": [5.127, 5.174, 5.302], "DD-r²SCAN": [5.102, 5.164, 5.274], "r²SCAN": [5.113, 5.182, 5.295]}, "β_in_HSE06_degrees": 99.6, "volume_per_atom_Å3": {"HSE06": 11.56, "DD-r²SCAN": 11.42, "r²SCAN": 11.53}, "bulk_modulus_GPa": {"HSE06": 209, "DD-r²SCAN": 202, "r²SCAN": 195}, "elastic_constants_in_HSE06_GPa": {"C11": 358, "C12": 180, "C13": 107, "C15": 45, "C22": 421, "C23": 174, "C25": -9, "C33": 305, "C35": 2, "C44": 97, "C46": -11, "C55": 101, "C66": 141}, "band_gap_eV": {"HSE06": 5.72, "DD-r²SCAN": 6.59, "r²SCAN": 4.59}, "gap_under_pressure_meV_per_GPa": {"HSE06": 0.4, "DD-r²SCAN": 7.8, "r²SCAN": 5.4}, "dipole_to_add_per_unit_charge_for_the_conduction_band_in_HSE06_eV": [0.9, 1.7, -2.1, 0.0, -2.7, 0.0]}, "states": [{"charge": -1, "net_spin_μB": 0, "structure_in_HSE06": {"point_group_within_0.1_Å": "1", "in_words": "One Al has 6 O at 1.85 to 2.13 Å, and lies 0.25 Å from a site of Hf, which in the perfect crystal has 7 neighbours at a mean 2.15 Å. The host's other largest moves are O by 0.30 Å.", "nearest_atoms_Å": ["Al 0.00 0.00 0.00", "O -1.54 -1.03 -0.13", "O -0.62 0.71 -1.68", "O -0.93 1.45 0.89", "O 1.61 1.11 -0.69", "O 0.77 -1.21 1.52", "O 1.18 -1.46 -1.02", "O 1.44 1.29 2.02"]}, "Bader_charges_and_volumes_in_HSE06": "Al +2.59 e and 3.6 Å³; the perfect host's Hf +2.77 e and 9.8 Å³; the perfect host's O -1.39 e and 12.5 Å³", "elastic_dipole_eV": {"HSE06": [-4.3, -13.0, -4.3, 1.0, 1.8, 4.0], "DD-r²SCAN": [-3.7, -14.2, -2.7, 1.0, 1.7, 4.2], "r²SCAN": [-3.4, -13.3, -2.6, 1.0, 1.7, 4.1]}, "relaxation_volume_Å3": {"HSE06": -4.4, "DD-r²SCAN": -3.2, "r²SCAN": -3.3}, "relaxation_volume_with_the_Fermi_level_at_the_conduction_band_Å3": {"HSE06": -4.5, "DD-r²SCAN": -4.5, "r²SCAN": -4.2}, "slopes_of_the_formation_energy": {"meV_per_%_of_biaxial_strain": {"(0 0 1)": {"HSE06": 140, "DD-r²SCAN": 158, "r²SCAN": 147}}, "meV_per_%_of_strain_under_uniaxial_stress": {"[1 0 0]": {"HSE06": -3, "DD-r²SCAN": -14, "r²SCAN": -13}}}}], "agreement_of_the_methods": "Each of the defect's volumes and slopes has 3 methods. Of the 4 that aren't close to zero, they agree on every sign, and their range is a median 19% of the largest size.", "series_in_HSE06": {"hydrostatic_pressure": {"volume_change_%": [-1.5, 0.0, 1.5], "pressure_GPa": [3.05, 0.0, -3.16], "band_gap_eV": [5.732, 5.718, 5.723], "charge_-1": {"change_in_formation_energy_meV": [-76, 0, 92], "mean_distance_from_Al_to_its_4_nearest_O_Å": [1.945, 1.948, 1.95]}}, "biaxial_strain_on_(0 0 1)": {"strain_%": [-2.0, -1.0, 0.0, 1.0, 2.0], "stress_GPa": [-8.91, -4.41, 0.0, 4.24, 8.28], "volume_change_per_unit_strain": 1.08, "band_gap_eV": [5.882, 5.782, 5.718, 5.67, 5.63], "rise_of_the_valence_top_beyond_its_mean_slope_meV": [-37, -8, 0, -7, -28], "charge_-1": {"change_in_formation_energy_meV": [-292, -144, 0, 134, 249], "mean_distance_from_Al_to_its_4_nearest_O_Å": [1.924, 1.937, 1.948, 1.958, 1.962]}}, "uniaxial_stress_along_[1 0 0]": {"strain_%": [-1.0, 0.0, 1.0], "stress_GPa": [-2.48, 0.0, 2.59], "volume_change_per_unit_strain": 0.49, "band_gap_eV": [5.737, 5.718, 5.7], "charge_-1": {"change_in_formation_energy_meV": [5, 0, 0], "mean_distance_from_Al_to_its_4_nearest_O_Å": [1.942, 1.948, 1.954]}}}, "run_times": ["HSE06 relaxation and search for lower states of the perfect supercell, in the DFT code (144 atoms): 42 s on one H200.", "HSE06 relaxation and search for lower states, in the DFT code (144 atoms): 41 s on one H200.", "HSE06 relaxations and searches for lower states under strain of the perfect supercell, in the DFT code, 2 runs (144 atoms): 76 to 92 s each on one H200.", "HSE06 relaxations and searches for lower states under strain of the perfect supercell, in the DFT code (144 atoms): 138 s on one H100.", "HSE06 relaxations and searches for lower states under strain, in the DFT code (144 atoms): 266 s on one H100.", "DD-r²SCAN relaxation and search for lower states of the perfect supercell, in the DFT code (144 atoms): 56 s on one H200.", "DD-r²SCAN relaxation and search for lower states, in the DFT code (144 atoms): 56 s on one H200.", "r²SCAN relaxation and search for lower states of the perfect supercell, in the DFT code (144 atoms): 178 s on 16 vCPUs (AMD EPYC).", "r²SCAN relaxation and search for lower states, in the DFT code (144 atoms): 182 s on 16 vCPUs (AMD EPYC)."]}